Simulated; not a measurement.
{"material": "P4/mmm NbIr(110) on R-3m CaGa₂As₂(10-14)", "family": "metals on semiconductors and insulators", "design": {"substrate": "CaGa2As2", "film": "NbIr", "fit": 1}, "method": "One abrupt interface between two stoichiometric slabs in vacuum, at 0 K, with the film strained to the substrate. Indices are on the axes of each space group's standard setting. Each crystal was relaxed beforehand in r²SCAN+rVV10 in VASP. The learned potential PET-MAD ranked its faces and endings, and with D3 chose the arrangement, and but for magnetic metals and some other magnets set the film's thinning and inner displacements and each slab's far face, which DFT holds as they are. r²SCAN+rVV10 in our DFT code (PAW, 480 eV, dipole correction) relaxed up to 6 Å on each side of the interface, and the same atoms of each slab alone, for up to three pairs of endings. The values are those of the pair with the highest work of separation less the cost of its two cuts, which is the potential's less what the bare slabs gain in DFT. Band edges are those of the unstrained bulk crystals in HSE06, plus any spin–orbit shift from r²SCAN in VASP, lined up by the atoms' potentials in each slab's middle, and followed to the interface along any field there.", "check_against_measurements": {"summary": "The barriers were compared with published measurements on 249 pairs, whatever face was measured and with a pair's two barriers related by its measured gap, and were 0.45 eV off for electrons and 0.53 for holes (root mean square), with the largest misses on wide gaps. Their differences between two substrates under one metal beat predicting none, though for electrons only narrowly without the gaps of over 5 eV, but those between two metals on one substrate didn't: they were 0.44 eV off against 0.38, though 70% of those measured at 0.2 eV or more had the right sign. The works were compared with those of 62 pairs, mostly from liquid drops on ceramics or glass and then raised by 28% (the median by which the solid metals' calculated surface energies exceed their liquids' measured surface tensions), and were 0.76 J/m² too high on average, most of all on nitrides, SiC and diamond, and their differences were worse than predicting none (1.04 against 0.54 J/m²). The dipole is unchecked. Where two metals' barriers were calculated to differ by 0.65 eV or more, the measured difference was typically a third of that, so a ranking of metals is the calculation's, and may not hold in real contacts. The 25 electron barriers that were calculated at 0.6 eV or less, with 1.5 eV or more for holes, were 0.5 eV too low on average. About a fifth of the library was added after this comparison: most of its magnets, ordered alloys and semimetals, every crystal of over 24 atoms, and those with Pr, Nd or a noble gas. Eleven electron barriers with those metals, seven of them Cr's, were then 0.77 eV off, or 0.43 without Cr on BN, which was 2.2 eV too low. Three more were stopped unfinished.", "properties": {"electron barrier": {"bar": "missed, with an error in a change of substrate of 0.63 eV, against a bar of 0.40 and 1.31 for predicting no change", "least_change_taken_as_resolved": "0.65 eV"}, "hole barrier": {"bar": "missed, with an error in a change of substrate of 0.80 eV, against a bar of 0.40 and 1.71 for predicting no change", "least_change_taken_as_resolved": "0.8 eV"}}, "failed": {"a barrier's change between two metals on one substrate": "an error of 0.44 eV, against a bar of 0.40 and 0.38 for predicting no change", "work of separation": "an error in a change of 1.04 J/m², against a bar of 0.45 and 0.54 for predicting no change"}}, "known_limit": "Against measurements of liquid metals on crystals with a gap, this method's works of separation did worse than predicting no change. They are those of ideal, clean faces, and can be many times the measured ones, above all on diamond, SiC and nitrides. Our DFT code often warns that a k-mesh, which is shifted off Γ, lacks the crystal's symmetry. For 107 bulk crystals with that warning, the HSE06 gaps were within 0.1 eV of VASP's. Its effect on the slabs is untested.", "warnings": ["Nothing tests how far the two crystals would react in time, or whether this interface could be grown. Other faces, endings or oxygen contents can give very different values."], "caution": "Some of these results are doubtful; see the notes after them.", "substrate": {"formula": "CaGa2As2", "space_group": "R-3m", "lattice_lengths_A": [3.976, 3.976, 24.89], "face": "(10-14)", "cells_in_the_ending": 1, "outer_planes_before_relaxing": "Ga, CaAs₂ at 0.6 Å, Ga at 1.2 Å", "on_the_relaxed_bare_face": "each element's outermost atom lies at a depth of 0.0 Å for As, 0.1 Å for Ga and 0.2 Å for Ca", "hse06_gap_eV": 0.4, "r2scan_rvv10_gap_without_spin_orbit_coupling_eV": 0.18, "spin_orbit_coupling_included": true, "bare_ionisation_energy_eV": 3.22, "bare_electron_affinity_eV": 2.82}, "film": {"formula": "NbIr", "space_group": "P4/mmm", "lattice_lengths_A": [2.853, 2.853, 3.857], "face": "(110)", "cells_in_the_ending": 1, "outer_planes_before_relaxing": "NbIr, NbIr at 2.0 Å", "on_the_relaxed_bare_face": "each element's outermost atom lies at a depth of 0.0 Å for Nb and 0.2 Å for Ir", "note": "The lattice lengths are the unstrained crystal's, and the bare levels the strained film's.", "bare_work_function_eV": 4.68}, "fit": "5 cells of NbIr(110) on 2 of CaGa₂As₂(10-14), with [1-10] along [1-210], in 75.4 Å² and 140 atoms; the film is strained by −1.5% and −1.7% in the plane and +1.9% along its normal", "values": {"electron_barrier_eV": 0.78, "hole_barrier_eV": -0.38, "work_of_separation_J_per_m2": 2.45, "shortest_distance_across_A": 2.46, "interface_dipole_eV": 1.08}, "standard_errors": {"electron_barrier_eV": 0.38, "hole_barrier_eV": 0.38, "interface_dipole_eV": 0.38}, "definitions": {"electron_barrier_eV": "The substrate's conduction edge less the Fermi level.", "hole_barrier_eV": "The Fermi level less the substrate's valence edge.", "work_of_separation_J_per_m2": "The energy to part the interface into two relaxed slabs, with the film still strained.", "shortest_distance_across_A": "The shortest distance between an atom of the substrate and one of the film.", "interface_dipole_eV": "How far joining raises the film's levels against the substrate's, from where a common vacuum level puts them.", "standard_errors": "Rough allowances for tied endings, a field in a slab, charge in r²SCAN's bands or a semimetal's gap on the k-mesh. They aren't statistical, and leave out the method's own error."}, "search": ["the learned potential PET-MAD, with D3's dispersion, relaxed 32 placings, and has a work of separation of 2.42 J/m² for this one", "CaGa₂As₂ ends, before relaxing and in one cell of its face, in Ga, CaAs₂ at 0.6 Å, Ga at 1.2 Å", "NbIr ends, before relaxing and in one cell of its face, in NbIr, NbIr at 2.0 Å", "NbIr's (110) is (100) on the fcc-like axes that are often used for it"], "other_endings": [], "bonding": "shortest distance across 2.46 Å (Ir–Ga, the film's atom first); contacts within 1.17 times their covalent radii and 0.7 Å of both atoms' shortest: Ir–Ga 4.0 per nm² at 2.46–2.79 Å, Ir–As 5.3 per nm² at 2.60–2.70 Å, Nb–As 8.0 per nm² at 2.63–2.79 Å, Nb–Ga 2.7 per nm² at 2.72 Å, Ir–Ca 4.0 per nm² at 2.95–3.29 Å, Nb–Ca 2.7 per nm² at 3.34 Å", "structure": {"cell_A": [[3.976, 0.0, 0.0], [0.0, 18.965, 0.0], [0.0, 0.0, 48.0]], "symbols": "Ga As Ca As Ga Ga As Ca As Ga Ga As Ca As Ga Ga As Ca As Ga Ga As Ca As Ga Ga As Ca As Ga Ga As Ca As Ga Ga As Ca As Ga Ga As Ca As Ga Ga As Ca As Ga Ga As Ca As Ga Ga As Ca As Ga Ga As Ca As Ga Ga As Ca As Ga Ga As Ca As Ga Ga As Ca As Ga Nb Ir Nb Ir Nb Ir Nb Ir Nb Ir Nb Ir Nb Ir Nb Ir Nb Ir Nb Ir Nb Ir Nb Ir Nb Ir Nb Ir Nb Ir Nb Ir Nb Ir Nb Ir Nb Ir Nb Ir Nb Ir Nb Ir Nb Ir Nb Ir Nb Ir Nb Ir Nb Ir Nb Ir Nb Ir Nb Ir", "substrate_atoms": 80, "positions_from_the_learned_potential_A": [[1.99, 3.6, 6.87], [3.98, 5.05, 6.86], [1.98, 7.29, 7.01], [3.97, 18.88, 6.97], [1.99, 1.24, 7.54], [0.0, 5.27, 9.43], [1.99, 6.71, 9.93], [3.98, 8.96, 9.97], [1.99, 1.69, 10.08], [0.0, 3.14, 10.59], [1.99, 6.95, 12.42], [0.0, 8.4, 12.93], [1.99, 1.15, 13.01], [3.98, 3.38, 13.08], [1.99, 4.83, 13.59], [3.98, 8.61, 15.43], [1.99, 0.58, 15.94], [-0.0, 2.81, 16.02], [1.99, 5.05, 16.1], [0.0, 6.49, 16.61], [1.99, 0.8, 18.45], [0.0, 2.25, 18.96], [1.99, 4.48, 19.03], [3.98, 6.71, 19.11], [1.99, 8.16, 19.62], [3.98, 2.47, 21.46], [1.99, 3.91, 21.97], [-0.0, 6.15, 22.05], [1.99, 8.38, 22.12], [0.0, 0.35, 22.63], [1.99, 4.13, 24.52], [0.0, 5.59, 24.88], [1.99, 7.83, 25.02], [0.0, 0.58, 25.25], [1.99, 2.04, 25.92], [0.01, 6.01, 27.31], [2.0, 7.43, 27.87], [3.98, 0.04, 28.12], [1.99, 2.15, 28.92], [0.0, 4.35, 29.04], [1.99, 13.08, 6.87], [3.98, 14.53, 6.86], [1.98, 16.77, 7.01], [3.97, 9.4, 6.97], [1.99, 10.73, 7.54], [0.0, 14.76, 9.43], [1.99, 16.19, 9.93], [3.98, 18.44, 9.97], [1.99, 11.18, 10.08], [0.0, 12.62, 10.59], [1.99, 16.43, 12.42], [0.0, 17.88, 12.93], [1.99, 10.63, 13.01], [3.98, 12.86, 13.08], [1.99, 14.31, 13.59], [3.98, 18.1, 15.43], [1.99, 10.06, 15.94], [-0.0, 12.3, 16.02], [1.99, 14.53, 16.1], [0.0, 15.98, 16.61], [1.99, 10.28, 18.45], [0.0, 11.73, 18.96], [1.99, 13.96, 19.03], [3.98, 16.2, 19.11], [1.99, 17.64, 19.62], [3.98, 11.95, 21.46], [1.99, 13.4, 21.97], [-0.0, 15.63, 22.05], [1.99, 17.86, 22.12], [0.0, 9.83, 22.63], [1.99, 13.69, 24.45], [0.0, 15.13, 24.99], [1.99, 17.29, 25.16], [3.98, 10.05, 25.05], [1.99, 11.49, 25.48], [0.0, 15.53, 27.63], [1.99, 16.9, 28.81], [0.0, 9.63, 27.98], [1.99, 11.89, 27.88], [3.98, 13.25, 28.56], [0.02, 4.04, 41.14], [1.99, 5.82, 41.0], [1.99, 3.91, 39.02], [0.0, 5.81, 39.02], [3.97, 3.94, 36.96], [1.98, 5.83, 36.96], [1.98, 3.92, 34.83], [3.97, 5.81, 34.91], [3.97, 3.96, 32.81], [1.98, 5.95, 32.88], [1.99, 4.17, 30.85], [3.97, 6.08, 30.92], [0.02, 7.84, 41.14], [1.99, 9.61, 41.0], [1.99, 7.7, 39.02], [0.0, 9.61, 39.02], [3.97, 7.73, 36.96], [1.98, 9.62, 36.96], [1.98, 7.73, 35.01], [3.97, 9.63, 34.93], [3.97, 7.78, 32.95], [1.98, 9.6, 32.86], [1.98, 7.82, 30.49], [3.97, 9.57, 30.87], [0.02, 11.63, 41.14], [1.99, 13.4, 41.0], [1.99, 11.5, 39.02], [0.0, 13.4, 39.02], [3.97, 11.52, 36.96], [1.98, 13.41, 36.96], [1.98, 11.51, 34.97], [3.97, 13.41, 34.92], [3.97, 11.46, 32.91], [1.98, 13.34, 32.9], [1.98, 11.36, 30.53], [3.97, 13.28, 30.98], [0.02, 15.42, 41.14], [1.99, 17.2, 41.0], [1.99, 15.29, 39.02], [0.0, 17.19, 39.02], [3.97, 15.32, 36.96], [1.98, 17.2, 36.96], [1.98, 15.31, 34.89], [3.97, 17.23, 34.86], [3.97, 15.32, 32.85], [1.98, 17.14, 32.72], [1.98, 14.97, 30.73], [3.98, 17.14, 30.72], [0.02, 0.25, 41.14], [1.99, 2.03, 41.0], [1.99, 0.12, 39.02], [0.0, 2.02, 39.02], [3.97, 0.14, 36.96], [1.98, 2.03, 36.96], [1.98, 0.13, 34.79], [3.97, 2.02, 34.85], [3.97, 0.14, 32.72], [1.99, 2.05, 32.68], [1.99, 0.05, 30.74], [0.0, 2.1, 30.61]], "relaxed_positions_A": [[1.99, 3.6, 6.87], [3.98, 5.05, 6.86], [1.98, 7.29, 7.01], [3.97, 18.88, 6.97], [1.99, 1.24, 7.54], [0.0, 5.27, 9.43], [1.99, 6.71, 9.93], [3.98, 8.96, 9.97], [1.99, 1.69, 10.08], [0.0, 3.14, 10.59], [1.99, 6.95, 12.42], [0.0, 8.4, 12.93], [1.99, 1.15, 13.01], [3.98, 3.38, 13.08], [1.99, 4.83, 13.59], [3.98, 8.61, 15.43], [1.99, 0.58, 15.94], [0.0, 2.81, 16.02], [1.99, 5.05, 16.1], [0.0, 6.49, 16.61], [1.99, 0.8, 18.45], [0.0, 2.25, 18.96], [1.99, 4.48, 19.03], [3.98, 6.71, 19.11], [1.99, 8.16, 19.62], [3.98, 2.47, 21.46], [1.99, 3.91, 21.97], [0.0, 6.15, 22.05], [1.99, 8.38, 22.12], [0.0, 0.35, 22.63], [1.99, 4.14, 24.51], [-0.0, 5.6, 24.88], [1.99, 7.86, 25.01], [-0.0, 0.58, 25.23], [1.99, 2.03, 25.83], [-0.0, 5.99, 27.32], [1.99, 7.42, 27.88], [3.97, 0.07, 28.14], [1.98, 2.18, 29.01], [-0.0, 4.36, 29.09], [1.99, 13.08, 6.87], [3.98, 14.53, 6.86], [1.98, 16.77, 7.01], [3.97, 9.4, 6.97], [1.99, 10.73, 7.54], [0.0, 14.76, 9.43], [1.99, 16.19, 9.93], [3.98, 18.44, 9.97], [1.99, 11.18, 10.08], [0.0, 12.62, 10.59], [1.99, 16.43, 12.42], [0.0, 17.88, 12.93], [1.99, 10.63, 13.01], [3.98, 12.86, 13.08], [1.99, 14.31, 13.59], [3.98, 18.1, 15.43], [1.99, 10.06, 15.94], [0.0, 12.3, 16.02], [1.99, 14.53, 16.1], [0.0, 15.98, 16.61], [1.99, 10.28, 18.45], [0.0, 11.73, 18.96], [1.99, 13.96, 19.03], [3.98, 16.2, 19.11], [1.99, 17.64, 19.62], [3.98, 11.95, 21.46], [1.99, 13.4, 21.97], [0.0, 15.63, 22.05], [1.99, 17.86, 22.12], [0.0, 9.83, 22.63], [1.99, 13.68, 24.46], [0.0, 15.1, 24.97], [1.99, 17.25, 25.16], [3.98, 10.06, 25.08], [1.99, 11.5, 25.49], [-0.0, 15.7, 27.66], [1.98, 16.97, 28.99], [-0.0, 9.68, 28.0], [1.99, 11.96, 27.92], [3.98, 13.37, 28.59], [0.03, 4.03, 41.19], [1.99, 5.8, 41.05], [1.99, 3.89, 39.07], [0.0, 5.8, 39.07], [3.97, 3.92, 37.01], [1.98, 5.81, 37.01], [1.98, 3.91, 34.87], [3.97, 5.81, 34.96], [3.97, 3.95, 32.86], [1.98, 5.97, 32.95], [1.98, 4.17, 30.94], [3.97, 6.04, 31.0], [0.03, 7.82, 41.19], [1.99, 9.6, 41.05], [1.99, 7.69, 39.07], [0.0, 9.59, 39.07], [3.97, 7.71, 37.01], [1.98, 9.6, 37.01], [1.98, 7.72, 35.07], [3.97, 9.6, 34.96], [3.97, 7.78, 33.0], [1.98, 9.61, 32.88], [1.99, 7.8, 30.48], [3.97, 9.57, 30.94], [0.03, 11.61, 41.19], [1.99, 13.39, 41.05], [1.99, 11.48, 39.07], [0.0, 13.38, 39.07], [3.97, 11.51, 37.01], [1.98, 13.4, 37.01], [1.98, 11.5, 35.04], [3.97, 13.4, 34.97], [3.97, 11.45, 32.99], [1.98, 13.31, 32.96], [1.99, 11.36, 30.53], [3.97, 13.21, 31.04], [0.03, 15.41, 41.19], [1.99, 17.18, 41.05], [1.99, 15.27, 39.07], [0.0, 17.18, 39.07], [3.97, 15.3, 37.01], [1.98, 17.19, 37.01], [1.98, 15.29, 34.91], [3.97, 17.2, 34.91], [3.97, 15.28, 32.85], [1.98, 17.13, 32.8], [1.99, 14.94, 30.75], [3.97, 17.11, 30.81], [0.03, 0.24, 41.19], [1.99, 2.01, 41.05], [1.99, 0.1, 39.07], [0.0, 2.0, 39.07], [3.97, 0.13, 37.01], [1.98, 2.02, 37.01], [1.98, 0.12, 34.81], [3.97, 2.0, 34.89], [3.97, 0.12, 32.76], [1.98, 2.05, 32.75], [1.99, 0.06, 30.83], [-0.0, 2.08, 30.69]], "largest_force_eV_per_A": 0.067}, "notes_on_the_results": {"warnings": ["The Fermi level has reached r²SCAN's own valence band, whose carriers hold it back, so the barriers are less sure. The edges are read just behind the relaxed atoms.", "A negative barrier's size isn't reliable, since the edges were corrected after the charge had settled, and the k-mesh misses the band's extremum. It means that there is little or no barrier, and that the other is about the gap."]}, "run_times": ["structure search with the learned potential PET-MAD and D3 (140 atoms): 249 s on 16 vCPUs (AMD EPYC).", "r²SCAN+rVV10 potentials and edges of a bulk crystal in our DFT code (5 atoms): 6 s on 16 vCPUs (AMD EPYC).", "HSE06 band edges of a bulk crystal in our DFT code (5 atoms): 18 s on 16 vCPUs (AMD EPYC).", "r²SCAN+rVV10 relaxation of a slab in our DFT code, 3 runs (60 to 140 atoms): 163 to 1,108 s each on 16 vCPUs (Intel Xeon).", "r²SCAN+rVV10 single point of a slab in our DFT code (140 atoms): 177 s on 60 vCPUs (AMD EPYC).", "r²SCAN+rVV10 single point of a slab in our DFT code, 2 runs (60 to 80 atoms): 50 to 106 s each on 16 vCPUs (AMD EPYC, Intel Xeon)."]}